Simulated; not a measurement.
{"property": "segregation of a dopant, solute or vacancy to a planar fault", "host": "ZrN", "host_structure": "rock-salt", "fault": "coherent twin boundary through the cations on (1 1 1)", "guest": "Mn on a site of Zr", "series": ["Guests on sites of Zr at the coherent twin boundary through the cations on (1 1 1) in rock-salt ZrN"], "definition": "A segregation energy is that of the cell with the guest at a site, less that with it at the reference, 8.0 Å from the fault's middle. A negative one means that the fault binds the guest. The crystal is mirrored across the boundary.", "method": "r²SCAN, with plane waves and PAW, in a fixed periodic cell of 252 sites, in which the faults lie 19 Å apart and the guest 9.7 Å from its images. The learned potential PET-MAD, which knows no charge, relaxed 12 starts, with the guest or its neighbours pushed off each site. r²SCAN relaxed every atom, from each ideal site and from a form off it, keeping each start's symmetry. The plane waves faded out smoothly about a cutoff of 510 eV, with Gaussian smearing of 0.2 eV, and energies are taken to zero width. It was relaxed on 3×3×1 k-points, and its energy is on 8×8×2. The DFT code's search for lower electronic states ran on each final structure, on the coarser mesh, and included magnetic ones. PBEsol and RPBE repeated the main sites as single points on r²SCAN's structures, at 480 and 480 eV. The structures were scaled by 0.993 for PBEsol and 1.007 for RPBE, which brings the pure host to that functional's own volume. There is no spin–orbit coupling, and no vibration or temperature. Neighbours are listed out to 2.80 Å, or to 1.22 times the nearest one's distance if that is more. The guest was also pushed 0.3 Å and relaxed again, at the twin's own site along the normal and both ways in the plane, and at the farthest site along the normal.", "known_errors": "These segregation energies haven't been checked against measurements. Wider or longer cells, or denser k-meshes, moved the energies of ten substitutional solutes in nonmagnetic elemental metals by 0.005 eV (5%) on average, and at most by 0.02. Larger cells weren't tried in compounds. A search with three times the starts and no symmetry changed one of 13 cases drawn at random, none of them an interstitial, by over 0.01 eV. That was Ni in TiN, by 0.06, which can leave its site in several directions. A metal's expansion is an estimate, corrected by the finer mesh's stress and a guessed stiffness, and can differ by 0.05 Å from its relaxed structure's.", "doubts": ["Some of these results are doubtful; see the notes after them."], "segregation_energy_on_the_site_nearest_the_fault's_middle_eV": {"r2SCAN": 0.557, "PBEsol": 0.318, "RPBE": 0.34}, "agreement": "The methods agree on the sign. They span 0.239, or 59% of their mean size.", "lowest_site_near_the_fault": {"height_ang": -2.68, "segregation_energy_eV": {"r2SCAN": -0.02, "PBEsol": -0.008, "RPBE": -0.008}}, "sites": [{"height_ang": 0.0, "segregation_energy_eV": {"r2SCAN": 0.557, "PBEsol": 0.318, "RPBE": 0.34}, "r2SCAN": {"without_the_guest": {"neighbours_ang": "6 N at 2.339", "bader_charge_e": 1.74}, "neighbours_ang": "6 N at 2.374", "move_off_the_site_ang": 0.0, "bader_charge_e": 1.06, "moment_muB": 4.0, "segregation_on_the_coarser_mesh_eV": 0.486}}, {"height_ang": -2.68, "segregation_energy_eV": {"r2SCAN": -0.02, "PBEsol": -0.008, "RPBE": -0.008}, "r2SCAN": {"without_the_guest": {"neighbours_ang": "3 N at 2.266, 3 N at 2.285", "bader_charge_e": 2.06}, "neighbours_ang": "3 N at 2.249, 3 N at 2.343", "move_off_the_site_ang": 0.04, "bader_charge_e": 1.29, "moment_muB": 4.17, "segregation_on_the_coarser_mesh_eV": 0.013}}, {"height_ang": -5.34, "segregation_energy_eV": {"r2SCAN": -0.037}, "r2SCAN": {"without_the_guest": {"neighbours_ang": "3 N at 2.289, 3 N at 2.311", "bader_charge_e": 1.95}, "neighbours_ang": "3 N at 2.295, 3 N at 2.317", "move_off_the_site_ang": 0.01, "bader_charge_e": 1.27, "moment_muB": 4.15, "segregation_on_the_coarser_mesh_eV": -0.05}}, {"height_ang": -7.97, "role": "the reference", "stands_at_eV": 0.0, "r2SCAN": {"without_the_guest": {"neighbours_ang": "3 N at 2.286, 3 N at 2.297", "bader_charge_e": 1.98}, "neighbours_ang": "3 N at 2.297, 3 N at 2.307", "move_off_the_site_ang": 0.02, "bader_charge_e": 1.27, "moment_muB": 4.14}}], "change_in_the_fault's_energy_for_each_percent_of_those_sites_mJ_per_m2": {"about": "It's an estimate for dilute guests spread at random, with no segregation. One part sums the energies on the 3 atomic planes of Zr nearest the fault, and is uncertain by about 2.0, from the reference alone. The other is from the fault's own stress, as each per cent changes the lattice by −0.027%, taken as alike along all axes.", "r2SCAN": 7.6, "its_parts": {"from_the_sites": 9.1, "from_the_lattice": -1.5}}, "relaxation_volume_at_the_reference_from_the_cell's_pressure_r2SCAN_ang3": -2.0, "clean_fault_r2SCAN": {"energy_mJ_per_m2": 43.8, "expansion_along_the_normal_ang": 0.08, "volume_for_each_site_ang3": 12.1}, "perfect_crystal_r2SCAN": {"space_group": "Fm-3m (225)", "unstrained_cell_to_which_the_indices_refer": {"a_ang": 4.586, "b_ang": 4.586, "c_ang": 4.586, "alpha": 90.0, "beta": 90.0, "gamma": 90.0}, "bulk_modulus_at_fixed_shape_and_sites_GPa": 262}, "structures_r2SCAN": {"about": "The atoms are those nearest the guest, in Å from it, with z along the fault's normal.", "cell_ang": [[9.729, 0.0, 0.0], [-4.864, 8.425, 0.0], [0.0, 0.0, 37.212]], "at_a_height_of_0.0_ang": ["Mn 0.000 0.000 0.000", "N -1.651 -0.953 -1.415", "N -1.651 -0.953 1.415", "N 0.000 1.906 -1.415", "N 0.000 1.906 1.415", "N 1.651 -0.953 -1.415", "N 1.651 -0.953 1.415", "Zr 1.605 0.927 -2.650", "Zr 1.605 0.927 2.650", "Zr 0.000 -1.854 -2.649", "Zr 0.000 -1.854 2.649", "Zr -1.606 0.927 -2.649", "Zr -1.606 0.927 2.649", "Zr 1.603 2.810 0.000", "Zr -1.632 -2.793 0.000", "Zr 3.235 -0.017 0.000", "Zr 1.632 -2.793 0.000", "Zr -3.235 -0.017 0.000", "Zr -1.603 2.810 0.000", "N 0.000 0.000 -3.981", "N 0.000 0.000 3.981", "N 3.235 1.868 -1.393", "N 3.235 1.868 1.393", "N 0.000 -3.735 -1.393", "N 0.000 -3.735 1.393", "N -3.235 1.868 -1.393", "N -3.235 1.868 1.393"], "at_the_reference": ["Mn 0.000 0.000 0.000", "N -1.632 -0.942 -1.313", "N 0.000 1.885 -1.313", "N 1.632 -0.942 -1.313", "N 1.625 0.938 1.342", "N 0.000 -1.877 1.342", "N -1.625 0.938 1.342", "Zr 1.612 0.931 -2.613", "Zr 0.000 -1.861 -2.613", "Zr -1.612 0.931 -2.613", "Zr -1.606 -0.927 2.627", "Zr 0.000 1.855 2.627", "Zr 1.606 -0.927 2.627", "Zr 1.610 2.788 0.027", "Zr -1.610 -2.788 0.027", "Zr 3.220 0.000 0.027", "Zr 1.610 -2.788 0.027", "Zr -3.220 0.000 0.027", "Zr -1.610 2.788 0.027", "N 0.000 0.000 -3.938", "N 3.243 1.872 -1.303", "N 0.000 -3.745 -1.303", "N -3.243 1.872 -1.303", "N 3.243 -1.872 1.331", "N 0.000 3.745 1.331", "N -3.243 -1.872 1.331", "N 0.000 0.000 3.998"]}, "notes_on_the_results": {"doubts": ["The two farthest sites differ by 0.037 eV, or 7% of the largest energy near the fault, so the reference is that uncertain."]}, "run_times": ["r²SCAN relaxation of the perfect crystal, in the DFT code (2 atoms): 22 s on 8 vCPUs (AMD EPYC).", "a search of a boundary's structures on the learned potential PET-MAD (28 atoms): 44 s on 16 vCPUs (Intel Xeon).", "r²SCAN relaxation of a fault, with single points of it and of the perfect crystal, in the DFT code (28 atoms): 509 s on 16 vCPUs (AMD EPYC).", "a search of a guest's sites and forms on the learned potential PET-MAD (252 atoms): 114 s on 16 vCPUs (Intel Xeon).", "r²SCAN runs of the wide cell without a guest, in the DFT code, 2 runs (252 atoms): 471 to 936 s each on 16 vCPUs (AMD EPYC, Intel Xeon).", "r²SCAN relaxation and single point of a guest at one site, in the DFT code, 5 runs (252 atoms): 1,403 to 1,883 s each on 32 vCPUs (AMD EPYC).", "r²SCAN relaxation and single point of a guest at one site, in the DFT code, 7 runs (252 atoms): 65 to 138 s each on one H100.", "PBEsol search for the perfect crystal's volume, in the DFT code (2 atoms): 23 s on 8 vCPUs (Intel Xeon).", "PBEsol single points on r²SCAN's structures, in the DFT code, 3 runs (252 atoms): 42 to 54 s each on one H100.", "RPBE search for the perfect crystal's volume, in the DFT code (2 atoms): 23 s on 8 vCPUs (Intel Xeon).", "RPBE single points on r²SCAN's structures, in the DFT code, 3 runs (252 atoms): 48 to 61 s each on one H100."]}